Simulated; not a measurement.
{"series": "Diffusion of H along the Σ5 (210)[001] symmetric tilt boundary of metals", "what_changes": "the host", "about": "These values are gathered from the members' own records, and the series may have further members that aren't given here. A pair of members is compared in the methods that have both. The methods disagree on it if two put it in opposite orders, each by more than any stated margin, and it's otherwise too close to tell if one is within that margin. Signs are counted likewise. A percentage is null where the mean size is within the margin. Agreement between methods doesn't show that they're right.", "quantities": [{"quantity": "activation energy in the easiest direction, in eV", "methods_and_checks": [{"for": ["Al (fcc)", "Cu (fcc)", "Nb (bcc)", "Mo (bcc)", "Rh (fcc)", "Ag (fcc)", "W (bcc)", "Ir (fcc)", "Au (fcc)"], "about": "r²SCAN forms and saddles in the DFT code, from a learned potential's search, with the other methods as single points on those structures, scaled to their own lattices. They're at 0 K, with one defect in a small periodic cell. Each activation energy counts from the lowest state in its own cell, so a boundary that binds the mover can have a higher one than the crystal and still carry more. H, B, C, N and O were made to travel only as interstitials. This sort missed its lab check, of activation energies in metals. Differences between guests in one metal were off by 0.41 eV, or 148% of their measured size. Differences between metals' self-diffusion were off by 0.50 eV, or 54% of their measured size. Most guests' measurements are of the triple product, which includes segregation, and were compared with the route's top over the guest in the perfect crystal. The median of three of our higher-energy boundaries stood for a polycrystal. Each was taken in its easiest direction, though a real polycrystal needs the harder ones too."}, {"for": ["Ni (fcc)"], "about": "Each activation energy counts from the lowest state in its own cell, so a boundary that binds the mover can have a higher one than the crystal and still carry more. H, B, C, N and O were made to travel only as interstitials. This sort missed its lab check, of activation energies in metals. Differences between guests in one metal were off by 0.41 eV, or 148% of their measured size. Differences between metals' self-diffusion were off by 0.50 eV, or 54% of their measured size. Most guests' measurements are of the triple product, which includes segregation, and were compared with the route's top over the guest in the perfect crystal. The median of three of our higher-energy boundaries stood for a polycrystal. Each was taken in its easiest direction, though a real polycrystal needs the harder ones too."}], "members": [{"member": "Al (fcc)", "r²SCAN": 0.26, "PBEsol": 0.26, "RPBE": 0.23}, {"member": "Ni (fcc)"}, {"member": "Cu (fcc)", "r²SCAN": 0.17, "PBEsol": 0.23, "RPBE": 0.15}, {"member": "Nb (bcc)", "r²SCAN": 0.19, "PBEsol": 0.2, "RPBE": 0.2}, {"member": "Mo (bcc)", "r²SCAN": 0.29, "PBEsol": 0.35, "RPBE": 0.27}, {"member": "Rh (fcc)", "r²SCAN": 0.31, "PBEsol": 0.4, "RPBE": 0.29}, {"member": "Ag (fcc)", "r²SCAN": 0.15, "PBEsol": 0.15, "RPBE": 0.15}, {"member": "W (bcc)", "r²SCAN": 0.21, "PBEsol": 0.21, "RPBE": 0.19}, {"member": "Ir (fcc)", "r²SCAN": 0.49, "PBEsol": 0.52, "RPBE": 0.45}, {"member": "Au (fcc)", "r²SCAN": 0.2, "PBEsol": 0.15, "RPBE": 0.19}]}, {"quantity": "segregation energy of the lowest state, in eV (negative where it's bound)", "methods_and_checks": [{"for": ["Al (fcc)", "Cu (fcc)", "Nb (bcc)", "Mo (bcc)", "Rh (fcc)", "Ag (fcc)", "W (bcc)", "Ir (fcc)", "Au (fcc)"], "about": "r²SCAN forms and saddles in the DFT code, from a learned potential's search, with the other methods as single points on those structures, scaled to their own lattices. They're at 0 K, with one defect in a small periodic cell. Each activation energy counts from the lowest state in its own cell, so a boundary that binds the mover can have a higher one than the crystal and still carry more. H, B, C, N and O were made to travel only as interstitials. This sort missed its lab check, of activation energies in metals. Differences between guests in one metal were off by 0.41 eV, or 148% of their measured size. Differences between metals' self-diffusion were off by 0.50 eV, or 54% of their measured size. Most guests' measurements are of the triple product, which includes segregation, and were compared with the route's top over the guest in the perfect crystal. The median of three of our higher-energy boundaries stood for a polycrystal. Each was taken in its easiest direction, though a real polycrystal needs the harder ones too."}, {"for": ["Ni (fcc)"], "about": "Each activation energy counts from the lowest state in its own cell, so a boundary that binds the mover can have a higher one than the crystal and still carry more. H, B, C, N and O were made to travel only as interstitials. This sort missed its lab check, of activation energies in metals. Differences between guests in one metal were off by 0.41 eV, or 148% of their measured size. Differences between metals' self-diffusion were off by 0.50 eV, or 54% of their measured size. Most guests' measurements are of the triple product, which includes segregation, and were compared with the route's top over the guest in the perfect crystal. The median of three of our higher-energy boundaries stood for a polycrystal. Each was taken in its easiest direction, though a real polycrystal needs the harder ones too."}], "members": [{"member": "Al (fcc)", "r²SCAN": -0.35, "PBEsol": -0.3, "RPBE": -0.28}, {"member": "Ni (fcc)"}, {"member": "Cu (fcc)", "r²SCAN": -0.28, "PBEsol": -0.26, "RPBE": -0.22}, {"member": "Nb (bcc)", "r²SCAN": -0.03, "PBEsol": -0.1, "RPBE": -0.05}, {"member": "Mo (bcc)", "r²SCAN": -0.88, "PBEsol": -0.93, "RPBE": -0.83}, {"member": "Rh (fcc)", "r²SCAN": -0.46, "PBEsol": -0.47, "RPBE": -0.39}, {"member": "Ag (fcc)", "r²SCAN": -0.18, "PBEsol": -0.16, "RPBE": -0.16}, {"member": "W (bcc)", "r²SCAN": -1.02, "PBEsol": -1.05, "RPBE": -0.97}, {"member": "Ir (fcc)", "r²SCAN": -0.9, "PBEsol": -0.88, "RPBE": -0.82}, {"member": "Au (fcc)", "r²SCAN": -0.38, "PBEsol": -0.37, "RPBE": -0.35}]}, {"quantity": "activation energy in the easiest direction less the perfect crystal's, in eV", "methods_and_checks": [{"for": ["Al (fcc)", "Cu (fcc)", "Nb (bcc)", "Mo (bcc)", "Rh (fcc)", "Ag (fcc)", "W (bcc)", "Ir (fcc)", "Au (fcc)"], "about": "r²SCAN forms and saddles in the DFT code, from a learned potential's search, with the other methods as single points on those structures, scaled to their own lattices. They're at 0 K, with one defect in a small periodic cell. Each activation energy counts from the lowest state in its own cell, so a boundary that binds the mover can have a higher one than the crystal and still carry more. H, B, C, N and O were made to travel only as interstitials. This sort missed its lab check, of activation energies in metals. Differences between guests in one metal were off by 0.41 eV, or 148% of their measured size. Differences between metals' self-diffusion were off by 0.50 eV, or 54% of their measured size. Most guests' measurements are of the triple product, which includes segregation, and were compared with the route's top over the guest in the perfect crystal. The median of three of our higher-energy boundaries stood for a polycrystal. Each was taken in its easiest direction, though a real polycrystal needs the harder ones too."}, {"for": ["Ni (fcc)"], "about": "Each activation energy counts from the lowest state in its own cell, so a boundary that binds the mover can have a higher one than the crystal and still carry more. H, B, C, N and O were made to travel only as interstitials. This sort missed its lab check, of activation energies in metals. Differences between guests in one metal were off by 0.41 eV, or 148% of their measured size. Differences between metals' self-diffusion were off by 0.50 eV, or 54% of their measured size. Most guests' measurements are of the triple product, which includes segregation, and were compared with the route's top over the guest in the perfect crystal. The median of three of our higher-energy boundaries stood for a polycrystal. Each was taken in its easiest direction, though a real polycrystal needs the harder ones too."}], "members": [{"member": "Al (fcc)", "r²SCAN": 0.05, "PBEsol": 0.09, "RPBE": 0.05}, {"member": "Ni (fcc)"}, {"member": "Cu (fcc)", "r²SCAN": -0.19, "PBEsol": -0.18, "RPBE": -0.16}, {"member": "Nb (bcc)", "r²SCAN": 0.04, "PBEsol": 0.05, "RPBE": 0.05}, {"member": "Mo (bcc)", "r²SCAN": 0.12, "PBEsol": 0.18, "RPBE": 0.11}, {"member": "Rh (fcc)", "r²SCAN": -0.07, "PBEsol": -0.09, "RPBE": -0.09}, {"member": "Ag (fcc)", "r²SCAN": -0.02, "PBEsol": -0.11, "RPBE": 0.02}, {"member": "W (bcc)", "r²SCAN": 0.0, "PBEsol": 0.01, "RPBE": -0.01}, {"member": "Ir (fcc)", "r²SCAN": 0.19, "PBEsol": 0.09, "RPBE": 0.14}, {"member": "Au (fcc)", "r²SCAN": 0.03, "PBEsol": 0.03, "RPBE": 0.05}]}, {"quantity": "activation energy of that mover's dilute flux in the easiest direction less the perfect crystal's, in eV (with the segregation energy counted)", "methods_and_checks": [{"for": ["Al (fcc)", "Cu (fcc)", "Nb (bcc)", "Mo (bcc)", "Rh (fcc)", "Ag (fcc)", "W (bcc)", "Ir (fcc)", "Au (fcc)"], "about": "r²SCAN forms and saddles in the DFT code, from a learned potential's search, with the other methods as single points on those structures, scaled to their own lattices. They're at 0 K, with one defect in a small periodic cell. Each activation energy counts from the lowest state in its own cell, so a boundary that binds the mover can have a higher one than the crystal and still carry more. H, B, C, N and O were made to travel only as interstitials. This sort missed its lab check, of activation energies in metals. Differences between guests in one metal were off by 0.41 eV, or 148% of their measured size. Differences between metals' self-diffusion were off by 0.50 eV, or 54% of their measured size. Most guests' measurements are of the triple product, which includes segregation, and were compared with the route's top over the guest in the perfect crystal. The median of three of our higher-energy boundaries stood for a polycrystal. Each was taken in its easiest direction, though a real polycrystal needs the harder ones too."}, {"for": ["Ni (fcc)"], "about": "Each activation energy counts from the lowest state in its own cell, so a boundary that binds the mover can have a higher one than the crystal and still carry more. H, B, C, N and O were made to travel only as interstitials. This sort missed its lab check, of activation energies in metals. Differences between guests in one metal were off by 0.41 eV, or 148% of their measured size. Differences between metals' self-diffusion were off by 0.50 eV, or 54% of their measured size. Most guests' measurements are of the triple product, which includes segregation, and were compared with the route's top over the guest in the perfect crystal. The median of three of our higher-energy boundaries stood for a polycrystal. Each was taken in its easiest direction, though a real polycrystal needs the harder ones too."}], "members": [{"member": "Al (fcc)", "r²SCAN": -0.29, "PBEsol": -0.21, "RPBE": -0.22}, {"member": "Ni (fcc)"}, {"member": "Cu (fcc)", "r²SCAN": -0.46, "PBEsol": -0.44, "RPBE": -0.38}, {"member": "Nb (bcc)", "r²SCAN": 0.01, "PBEsol": -0.04, "RPBE": 0.0}, {"member": "Mo (bcc)", "r²SCAN": -0.77, "PBEsol": -0.75, "RPBE": -0.72}, {"member": "Rh (fcc)", "r²SCAN": -0.53, "PBEsol": -0.56, "RPBE": -0.47}, {"member": "Ag (fcc)", "r²SCAN": -0.2, "PBEsol": -0.26, "RPBE": -0.14}, {"member": "W (bcc)", "r²SCAN": -1.03, "PBEsol": -1.04, "RPBE": -0.98}, {"member": "Ir (fcc)", "r²SCAN": -0.71, "PBEsol": -0.79, "RPBE": -0.68}, {"member": "Au (fcc)", "r²SCAN": -0.35, "PBEsol": -0.35, "RPBE": -0.29}]}]}